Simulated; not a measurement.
{"material": "Pm-3m CsBr(110) on I4₁/a SrAu₂O₄(100)", "family": "junctions of semiconductors and insulators", "design": {"substrate": "SrAu2O4", "film": "CsBr", "fit": 1}, "method": "One abrupt interface between two stoichiometric slabs in vacuum, at 0 K, with the film strained to the substrate. Indices are on the axes of each space group's standard setting. Each crystal was relaxed beforehand in r²SCAN+rVV10 in VASP. The learned potential PET-MAD ranked its faces and endings, and with D3 chose the arrangement, and but for magnetic metals and some other magnets set the film's thinning and inner displacements and each slab's far face, which DFT holds as they are. r²SCAN+rVV10 in our DFT code (PAW, 480 eV, dipole correction) relaxed up to 6 Å on each side of the interface, and the same atoms of each slab alone, for up to three pairs of endings. The values are those of the pair with the highest work of separation less the cost of its two cuts, which is the potential's less what the bare slabs gain in DFT. Band edges are those of the unstrained bulk crystals in HSE06, plus any spin–orbit shift from r²SCAN in VASP, lined up by the atoms' potentials in each slab's middle, and followed to the interface along any field there.", "check_against_measurements": {"summary": "The valence offsets were compared with published measurements on 103 pairs, whatever face was measured, and the conduction offsets on 40, many of them derived from measured gaps. They were 0.91 and 0.93 eV off (root mean square). Half of the valence offsets were within 0.38 eV, but 19 missed by over 1 eV, and the worst by 3.9 eV. Sorted afterwards, those with a face that is said to be made neutral by a partly filled plane, or with a warning of a field, did no better than predicting no change, and those with a gap of over 6 eV were about 1.2 eV off. The work and the dipole are unchecked. About a fifth of the library was added after this comparison: most of its magnets, ordered alloys and semimetals, every crystal of over 24 atoms, and those with Pr, Nd or a noble gas.", "properties": {"valence offset": {"bar": "missed, with a mean error in a change of 0.92 eV, against a bar of 0.35 and 1.76 for predicting no change", "least_change_taken_as_resolved": "0.95 eV"}, "conduction offset": {"bar": "missed, with a mean error in a change of 0.70 eV, against a bar of 0.35 and 1.42 for predicting no change", "least_change_taken_as_resolved": "0.95 eV"}}}, "known_limit": "Our DFT code often warns that a k-mesh, which is shifted off Γ, lacks the crystal's symmetry. For 107 bulk crystals with that warning, the HSE06 gaps were within 0.1 eV of VASP's. Its effect on the slabs is untested.", "warnings": ["Nothing tests how far the two crystals would react in time, or whether this interface could be grown. Other faces, endings or oxygen contents can give very different values."], "caution": "Some of these results are doubtful; see the notes after them.", "substrate": {"formula": "SrAu2O4", "space_group": "I4_1/a", "lattice_lengths_A": [6.176, 6.176, 10.201], "face": "(100)", "cells_in_the_ending": 1, "outer_planes_before_relaxing": "AuO, O at 0.4 Å, O₂ at 0.8 Å, Sr₂Au₂ at 1.7 Å (the cut goes through a plane of Au₂O₂, and leaves it partly filled, with AuO)", "on_the_relaxed_bare_face": "each element's outermost atom lies at a depth of 0.0 Å for O, 0.3 Å for Au and 1.7 Å for Sr", "hse06_gap_eV": 3.13, "r2scan_rvv10_gap_without_spin_orbit_coupling_eV": 1.93, "spin_orbit_coupling_included": true, "bare_ionisation_energy_eV": 7.4, "bare_electron_affinity_eV": 4.27}, "film": {"formula": "CsBr", "space_group": "Pm-3m", "lattice_lengths_A": [4.271, 4.271, 4.271], "face": "(110)", "cells_in_the_ending": 1, "outer_planes_before_relaxing": "CsBr, CsBr at 3.0 Å", "on_the_relaxed_bare_face": "each element's outermost atom lies at a depth of 0.0 Å for Br and 0.0 Å for Cs", "note": "The lattice lengths are the unstrained crystal's, and the bare levels the strained film's.", "hse06_gap_eV": 5.57, "r2scan_rvv10_gap_without_spin_orbit_coupling_eV": 5.26, "spin_orbit_coupling_included": true, "bare_ionisation_energy_eV": 6.06, "bare_electron_affinity_eV": 0.49}, "fit": "5 cells of CsBr(110) on 2 of SrAu₂O₄(100), with [1-10] along [010], in 126.0 Å² and 228 atoms; the film is strained by +2.2% and −4.5% in the plane and +0.8% along its normal", "values": {"valence_offset_eV": 0.05, "conduction_offset_eV": 2.49, "work_of_separation_J_per_m2": 0.62, "shortest_distance_across_A": 2.44, "interface_dipole_eV": -1.29, "alignment": "between types I and II, as the two valence edges are nearly level"}, "standard_errors": {}, "definitions": {"valence_offset_eV": "The film's valence edge less the substrate's.", "conduction_offset_eV": "The film's conduction edge less the substrate's.", "work_of_separation_J_per_m2": "The energy to part the interface into two relaxed slabs, with the film still strained.", "shortest_distance_across_A": "The shortest distance between an atom of the substrate and one of the film.", "interface_dipole_eV": "How far joining raises the film's levels against the substrate's, from where a common vacuum level puts them."}, "search": ["the learned potential PET-MAD, with D3's dispersion, relaxed 32 placings, and has a work of separation of 0.67 J/m² for this one", "SrAu₂O₄ ends, before relaxing and in one cell of its face, in AuO, O at 0.4 Å, O₂ at 0.8 Å, Sr₂Au₂ at 1.7 Å (the cut goes through a plane of Au₂O₂, and leaves it partly filled, with AuO)", "CsBr ends, before relaxing and in one cell of its face, in CsBr, CsBr at 3.0 Å"], "other_endings": [], "bonding": "shortest distance across 2.44 Å (Br–Au, the film's atom first); contacts within 1.17 times their covalent radii and 0.7 Å of both atoms' shortest: Br–Au 1.6 per nm² at 2.44–2.47 Å, Cs–O 5.6 per nm² at 2.86–3.58 Å, Br–Sr 1.6 per nm² at 3.10–3.11 Å, Cs–Au 0.8 per nm² at 3.50 Å", "structure": {"cell_A": [[6.176, 0.0, 0.0], [0.0, 20.402, 0.0], [0.0, 0.0, 50.4]], "symbols": "O Au O O O Sr Sr Au Au O O O O Au Au O O O O Sr Sr Au Au O O O O Au Au O O O O Sr Sr Au Au O O O O Au Au O O O O Sr Sr Au Au O O O O Au Au O O O O Sr Sr Au Au O O O O Au Au O O O O Sr Sr Au Au O O O Au O O Au O O O Sr Sr Au Au O O O O Au Au O O O O Sr Sr Au Au O O O O Au Au O O O O Sr Sr Au Au O O O O Au Au O O O O Sr Sr Au Au O O O O Au Au O O O O Sr Sr Au Au O O O O Au Au O O O O Sr Sr Au Au O O O Au O Cs Br Cs Br Cs Br Cs Br Cs Br Cs Br Cs Br Cs Br Cs Br Cs Br Cs Br Cs Br Cs Br Cs Br Cs Br Cs Br Cs Br Cs Br Cs Br Cs Br Cs Br Cs Br Cs Br Cs Br Cs Br Cs Br Cs Br Cs Br Cs Br Cs Br", "substrate_atoms": 168, "positions_from_the_learned_potential_A": [[0.91, 8.0, 6.73], [6.03, 6.37, 6.96], [5.31, 4.56, 7.17], [4.33, 7.29, 7.38], [1.25, 0.52, 7.72], [6.11, 2.44, 8.33], [3.26, 5.22, 8.42], [1.55, 8.92, 8.37], [4.58, 8.95, 8.41], [4.75, 0.52, 9.3], [1.83, 7.11, 9.28], [1.0, 4.58, 9.67], [3.99, 3.06, 9.69], [3.02, 1.29, 9.89], [0.08, 6.35, 9.92], [5.34, 8.12, 10.16], [2.16, 9.7, 10.13], [1.28, 2.07, 10.52], [4.49, 5.6, 10.54], [3.09, 7.67, 11.46], [0.0, 0.02, 11.43], [4.64, 3.82, 11.44], [1.55, 3.82, 11.44], [1.75, 5.6, 12.37], [4.84, 2.05, 12.37], [4.01, 9.7, 12.79], [0.92, 8.15, 12.79], [0.0, 6.38, 12.99], [3.09, 1.28, 12.99], [2.17, 3.05, 13.2], [5.25, 4.6, 13.2], [4.43, 7.15, 13.61], [1.34, 0.5, 13.61], [0.0, 2.55, 14.54], [3.09, 5.1, 14.54], [1.54, 8.93, 14.54], [4.63, 8.93, 14.54], [4.84, 0.5, 15.46], [1.75, 7.15, 15.46], [0.92, 4.6, 15.88], [4.01, 3.05, 15.88], [3.09, 1.28, 16.08], [0.0, 6.38, 16.08], [5.25, 8.15, 16.28], [2.17, 9.7, 16.28], [1.34, 2.05, 16.7], [4.43, 5.6, 16.7], [3.09, 7.65, 17.62], [0.0, 0.0, 17.62], [4.63, 3.83, 17.62], [1.54, 3.83, 17.62], [1.75, 5.6, 18.55], [4.84, 2.05, 18.55], [4.01, 9.7, 18.96], [0.92, 8.15, 18.96], [0.0, 6.38, 19.17], [3.09, 1.28, 19.17], [2.17, 3.05, 19.37], [5.25, 4.6, 19.37], [4.43, 7.15, 19.78], [1.34, 0.49, 19.78], [0.01, 2.57, 20.71], [3.08, 5.13, 20.73], [1.53, 8.92, 20.72], [4.62, 8.92, 20.71], [4.8, 0.5, 21.59], [1.76, 7.17, 21.65], [0.89, 4.63, 22.04], [3.93, 3.02, 21.93], [3.04, 1.26, 22.23], [0.02, 6.41, 22.3], [5.24, 8.18, 22.48], [2.1, 9.67, 22.49], [1.33, 2.05, 22.88], [4.45, 5.68, 22.92], [3.06, 7.62, 23.83], [6.05, 0.1, 23.71], [4.65, 3.86, 23.73], [1.6, 3.88, 23.77], [1.7, 5.69, 24.54], [4.92, 2.11, 24.63], [4.19, 9.58, 25.18], [3.26, 1.25, 25.29], [2.43, 3.1, 25.44], [0.91, 18.2, 6.73], [6.03, 16.57, 6.96], [5.31, 14.76, 7.17], [4.33, 17.49, 7.38], [1.25, 10.72, 7.72], [6.11, 12.64, 8.33], [3.26, 15.42, 8.42], [1.55, 19.12, 8.37], [4.58, 19.15, 8.41], [4.75, 10.72, 9.3], [1.83, 17.31, 9.28], [1.0, 14.78, 9.67], [3.99, 13.26, 9.69], [3.02, 11.49, 9.89], [0.08, 16.55, 9.92], [5.34, 18.32, 10.16], [2.16, 19.9, 10.13], [1.28, 12.27, 10.52], [4.49, 15.81, 10.54], [3.09, 17.87, 11.46], [0.0, 10.22, 11.43], [4.64, 14.02, 11.44], [1.55, 14.02, 11.44], [1.75, 15.8, 12.37], [4.84, 12.25, 12.37], [4.01, 19.9, 12.79], [0.92, 18.35, 12.79], [0.0, 16.58, 12.99], [3.09, 11.48, 12.99], [2.17, 13.25, 13.2], [5.25, 14.8, 13.2], [4.43, 17.35, 13.61], [1.34, 10.7, 13.61], [0.0, 12.75, 14.54], [3.09, 15.3, 14.54], [1.54, 19.13, 14.54], [4.63, 19.13, 14.54], [4.84, 10.7, 15.46], [1.75, 17.35, 15.46], [0.92, 14.8, 15.88], [4.01, 13.25, 15.88], [3.09, 11.48, 16.08], [0.0, 16.58, 16.08], [5.25, 18.35, 16.28], [2.17, 19.9, 16.28], [1.34, 12.25, 16.7], [4.43, 15.8, 16.7], [3.09, 17.85, 17.62], [0.0, 10.2, 17.62], [4.63, 14.03, 17.62], [1.54, 14.03, 17.62], [1.75, 15.8, 18.55], [4.84, 12.25, 18.55], [4.01, 19.9, 18.96], [0.92, 18.35, 18.96], [0.0, 16.58, 19.17], [3.09, 11.48, 19.17], [2.17, 13.25, 19.37], [5.25, 14.8, 19.37], [4.43, 17.35, 19.78], [1.33, 10.7, 19.78], [6.17, 12.78, 20.7], [3.1, 15.32, 20.75], [1.55, 19.13, 20.72], [4.63, 19.11, 20.71], [4.78, 10.7, 21.6], [1.8, 17.38, 21.65], [0.94, 14.81, 22.02], [3.92, 13.2, 21.94], [3.02, 11.45, 22.22], [0.06, 16.58, 22.29], [5.27, 18.35, 22.47], [2.13, 19.88, 22.48], [1.28, 12.21, 22.83], [4.51, 15.83, 22.93], [3.14, 17.81, 23.83], [6.01, 10.34, 23.74], [4.6, 14.02, 23.8], [1.58, 13.99, 23.75], [1.86, 15.8, 24.49], [4.79, 12.3, 24.81], [4.12, 19.84, 25.09], [3.16, 11.32, 25.32], [2.11, 13.05, 25.44], [1.95, 11.54, 43.66], [5.03, 13.58, 43.67], [5.05, 11.54, 40.63], [1.95, 13.58, 40.64], [1.95, 11.54, 37.58], [5.04, 13.58, 37.58], [5.04, 11.54, 34.53], [1.95, 13.58, 34.53], [1.97, 11.54, 31.63], [5.07, 13.5, 31.63], [5.15, 11.82, 28.25], [2.1, 13.23, 28.75], [1.95, 15.62, 43.66], [5.03, 17.66, 43.67], [5.05, 15.62, 40.63], [1.95, 17.66, 40.64], [1.95, 15.62, 37.58], [5.04, 17.66, 37.58], [5.04, 15.62, 34.53], [1.95, 17.66, 34.53], [1.97, 15.59, 31.33], [4.97, 17.7, 31.59], [0.2, 15.17, 26.69], [1.66, 17.67, 28.53], [1.95, 19.7, 43.66], [5.03, 1.34, 43.67], [5.05, 19.7, 40.63], [1.95, 1.34, 40.64], [1.95, 19.7, 37.58], [5.04, 1.34, 37.58], [5.04, 19.7, 34.53], [1.95, 1.34, 34.53], [1.86, 19.62, 31.48], [5.02, 1.38, 31.14], [4.65, 19.35, 28.13], [1.37, 0.24, 26.48], [1.95, 3.38, 43.66], [5.03, 5.42, 43.67], [5.05, 3.38, 40.63], [1.95, 5.42, 40.64], [1.95, 3.38, 37.58], [5.04, 5.42, 37.58], [5.04, 3.38, 34.53], [1.95, 5.42, 34.53], [1.99, 3.52, 31.23], [5.05, 5.45, 31.6], [0.04, 3.68, 26.94], [1.93, 6.11, 28.47], [1.95, 7.46, 43.66], [5.03, 9.5, 43.67], [5.05, 7.46, 40.63], [1.95, 9.5, 40.64], [1.95, 7.46, 37.58], [5.04, 9.5, 37.58], [5.04, 7.46, 34.53], [1.95, 9.5, 34.53], [1.94, 7.48, 31.56], [5.04, 9.47, 31.14], [4.89, 7.79, 27.66], [1.43, 9.86, 26.4]], "relaxed_positions_A": [[0.91, 8.0, 6.73], [6.03, 6.37, 6.96], [5.31, 4.56, 7.17], [4.33, 7.29, 7.38], [1.25, 0.52, 7.72], [6.11, 2.44, 8.33], [3.26, 5.22, 8.42], [1.55, 8.92, 8.37], [4.58, 8.95, 8.41], [4.75, 0.52, 9.3], [1.83, 7.11, 9.28], [1.0, 4.58, 9.67], [3.99, 3.06, 9.69], [3.02, 1.29, 9.89], [0.08, 6.35, 9.92], [5.34, 8.12, 10.16], [2.16, 9.7, 10.13], [1.28, 2.07, 10.52], [4.49, 5.6, 10.54], [3.09, 7.67, 11.46], [0.0, 0.02, 11.43], [4.64, 3.82, 11.44], [1.55, 3.82, 11.44], [1.75, 5.6, 12.37], [4.84, 2.05, 12.37], [4.01, 9.7, 12.79], [0.92, 8.15, 12.79], [0.0, 6.38, 12.99], [3.09, 1.28, 12.99], [2.17, 3.05, 13.2], [5.25, 4.6, 13.2], [4.43, 7.15, 13.61], [1.34, 0.5, 13.61], [0.0, 2.55, 14.54], [3.09, 5.1, 14.54], [1.54, 8.93, 14.54], [4.63, 8.93, 14.54], [4.84, 0.5, 15.46], [1.75, 7.15, 15.46], [0.92, 4.6, 15.88], [4.01, 3.05, 15.88], [3.09, 1.28, 16.08], [0.0, 6.38, 16.08], [5.25, 8.15, 16.28], [2.17, 9.7, 16.28], [1.34, 2.05, 16.7], [4.43, 5.6, 16.7], [3.09, 7.65, 17.62], [0.0, 0.0, 17.62], [4.63, 3.83, 17.62], [1.54, 3.83, 17.62], [1.75, 5.6, 18.55], [4.84, 2.05, 18.55], [4.01, 9.7, 18.96], [0.92, 8.15, 18.96], [0.0, 6.38, 19.17], [3.09, 1.28, 19.17], [2.17, 3.05, 19.37], [5.25, 4.6, 19.37], [4.43, 7.15, 19.79], [1.34, 0.5, 19.78], [0.01, 2.57, 20.7], [3.07, 5.13, 20.72], [1.53, 8.93, 20.71], [4.62, 8.92, 20.71], [4.8, 0.51, 21.58], [1.75, 7.18, 21.66], [0.89, 4.62, 22.06], [3.95, 3.03, 21.94], [3.04, 1.27, 22.24], [0.0, 6.4, 22.29], [5.23, 8.17, 22.48], [2.11, 9.69, 22.48], [1.33, 2.06, 22.89], [4.44, 5.65, 22.9], [3.08, 7.63, 23.83], [6.06, 0.09, 23.68], [4.66, 3.84, 23.72], [1.59, 3.87, 23.8], [1.75, 5.66, 24.54], [4.94, 2.11, 24.64], [4.18, 9.59, 25.15], [3.26, 1.25, 25.29], [2.43, 3.09, 25.45], [0.91, 18.2, 6.73], [6.03, 16.57, 6.96], [5.31, 14.76, 7.17], [4.33, 17.49, 7.38], [1.25, 10.72, 7.72], [6.11, 12.64, 8.33], [3.26, 15.42, 8.42], [1.55, 19.12, 8.37], [4.58, 19.15, 8.41], [4.75, 10.72, 9.3], [1.83, 17.31, 9.28], [1.0, 14.78, 9.67], [3.99, 13.26, 9.69], [3.02, 11.49, 9.89], [0.08, 16.55, 9.92], [5.34, 18.32, 10.16], [2.16, 19.9, 10.13], [1.28, 12.27, 10.52], [4.49, 15.81, 10.54], [3.09, 17.87, 11.46], [0.0, 10.22, 11.43], [4.64, 14.02, 11.44], [1.55, 14.02, 11.44], [1.75, 15.8, 12.37], [4.84, 12.25, 12.37], [4.01, 19.9, 12.79], [0.92, 18.35, 12.79], [0.0, 16.58, 12.99], [3.09, 11.48, 12.99], [2.17, 13.25, 13.2], [5.25, 14.8, 13.2], [4.43, 17.35, 13.61], [1.34, 10.7, 13.61], [0.0, 12.75, 14.54], [3.09, 15.3, 14.54], [1.54, 19.13, 14.54], [4.63, 19.13, 14.54], [4.84, 10.7, 15.46], [1.75, 17.35, 15.46], [0.92, 14.8, 15.88], [4.01, 13.25, 15.88], [3.09, 11.48, 16.08], [0.0, 16.58, 16.08], [5.25, 18.35, 16.28], [2.17, 19.9, 16.28], [1.34, 12.25, 16.7], [4.43, 15.8, 16.7], [3.09, 17.85, 17.62], [0.0, 10.2, 17.62], [4.63, 14.03, 17.62], [1.54, 14.03, 17.62], [1.75, 15.8, 18.55], [4.84, 12.25, 18.55], [4.01, 19.9, 18.96], [0.92, 18.35, 18.96], [0.0, 16.58, 19.17], [3.09, 11.48, 19.17], [2.17, 13.25, 19.37], [5.25, 14.8, 19.37], [4.43, 17.35, 19.79], [1.34, 10.7, 19.78], [6.18, 12.77, 20.69], [3.08, 15.33, 20.73], [1.54, 19.13, 20.71], [4.63, 19.12, 20.71], [4.78, 10.71, 21.59], [1.77, 17.38, 21.66], [0.93, 14.82, 22.03], [3.94, 13.21, 21.94], [3.02, 11.46, 22.23], [0.03, 16.58, 22.28], [5.25, 18.35, 22.47], [2.13, 19.9, 22.47], [1.28, 12.22, 22.83], [4.48, 15.82, 22.91], [3.13, 17.82, 23.82], [6.02, 10.33, 23.72], [4.59, 14.01, 23.76], [1.57, 13.99, 23.77], [1.88, 15.77, 24.52], [4.78, 12.3, 24.76], [4.13, 19.85, 25.07], [3.15, 11.29, 25.31], [2.1, 13.04, 25.43], [1.96, 11.56, 43.54], [5.05, 13.6, 43.56], [5.06, 11.56, 40.52], [1.97, 13.6, 40.53], [1.97, 11.56, 37.46], [5.05, 13.6, 37.46], [5.05, 11.56, 34.42], [1.97, 13.6, 34.42], [2.0, 11.56, 31.57], [5.12, 13.52, 31.49], [5.23, 11.81, 28.28], [2.2, 13.26, 28.66], [1.96, 15.64, 43.54], [5.05, 17.68, 43.56], [5.06, 15.64, 40.52], [1.97, 17.68, 40.53], [1.97, 15.64, 37.46], [5.05, 17.68, 37.46], [5.05, 15.64, 34.42], [1.97, 17.68, 34.42], [1.99, 15.6, 31.31], [4.98, 17.73, 31.48], [0.18, 15.19, 26.75], [1.7, 17.66, 28.49], [1.96, 19.72, 43.54], [5.05, 1.36, 43.56], [5.06, 19.72, 40.52], [1.97, 1.36, 40.53], [1.97, 19.72, 37.46], [5.05, 1.36, 37.46], [5.05, 19.72, 34.42], [1.97, 1.36, 34.42], [1.88, 19.66, 31.44], [5.06, 1.41, 30.91], [4.69, 19.34, 28.16], [1.39, 0.16, 26.4], [1.96, 3.4, 43.54], [5.05, 5.44, 43.56], [5.06, 3.4, 40.52], [1.97, 5.44, 40.53], [1.97, 3.4, 37.46], [5.05, 5.44, 37.46], [5.05, 3.4, 34.42], [1.97, 5.44, 34.42], [2.01, 3.52, 31.25], [5.07, 5.47, 31.42], [0.01, 3.49, 27.13], [1.95, 6.06, 28.38], [1.96, 7.48, 43.54], [5.05, 9.52, 43.56], [5.06, 7.48, 40.52], [1.97, 9.52, 40.53], [1.97, 7.48, 37.46], [5.05, 9.52, 37.46], [5.05, 7.48, 34.42], [1.97, 9.52, 34.42], [1.96, 7.49, 31.5], [5.06, 9.48, 31.05], [4.94, 7.74, 27.78], [1.44, 9.83, 26.33]], "largest_force_eV_per_A": 0.063}, "notes_on_the_results": {"warnings": ["Alone, the slab of SrAu₂O₄ has states deep in its gap, as a face that isn't fully reconstructed does. Its bare levels, the dipole and the work may therefore be far from a real surface's, and so may the line-up where the crystals hardly bond.", "The joined cell has next to no gap in r²SCAN, so the offsets depend on how the states there are filled.", "The joined cell has rearranged, moving an atom of Br in CsBr by 2.3 Å, and another search could end elsewhere.", "The crystals have begun to react or mix, and the values include that. These atoms have lost at least half of their shortest bonds to their own crystal, and are bonded to the other: 2 Cs of CsBr (from Br to O) and 1 Br of CsBr (from Cs to Au)."]}, "run_times": ["structure search with the learned potential PET-MAD and D3 (228 atoms): 974 s on 16 vCPUs (AMD EPYC).", "r²SCAN+rVV10 potentials and edges of a bulk crystal in our DFT code, 2 runs (2 to 14 atoms): 4 to 7 s each on 16 vCPUs (AMD EPYC, Intel Xeon).", "HSE06 band edges of a bulk crystal in our DFT code, 2 runs (2 to 14 atoms): 6 to 14 s each on 16 vCPUs (AMD EPYC).", "r²SCAN+rVV10 relaxation of a slab in our DFT code (228 atoms): 1,140 s on 60 vCPUs (Intel Xeon).", "r²SCAN+rVV10 single point of a slab in our DFT code (228 atoms): 382 s on 60 vCPUs (Intel Xeon).", "r²SCAN+rVV10 relaxation of a slab in our DFT code, 2 runs (60 to 168 atoms): 55 to 1,008 s each on 16 vCPUs (Intel Xeon).", "r²SCAN+rVV10 single point of a slab in our DFT code, 2 runs (60 to 168 atoms): 62 to 167 s each on 16 vCPUs (AMD EPYC, Intel Xeon)."]}